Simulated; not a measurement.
{"series": "Competing phases: perovskite ATiO₃ with 5 Zr for Ti in 8 formula units, with its cations in a quasi-random order, stress-free", "what_changes": "A", "about": "These values are gathered from the members' own records, and the series may have further members that aren't given here. A pair of members is compared in the methods that have both. The methods disagree on it if two put it in opposite orders, each by more than any stated margin, and it's otherwise too close to tell if one is within that margin. Signs are counted likewise. A percentage is null where the mean size is within the margin. Agreement between methods doesn't show that they're right.", "quantities": [{"quantity": "its energy over the compounds into which it could split, in meV per formula unit", "methods_and_checks": ["DFT in VASP at 0 K, in small ordered cells, from structures that the learned potential PET-MAD proposed. Each functional has its own relaxations, but for HSE06, which is on the r²SCAN+rVV10 structures. For such cells it has no check against measurements. A doped cell is one arrangement in one shape of cell, either of which can decide the sign of a change."], "members": [{"member": "Ba", "note": "As the cell repeats, its remaining Ti atoms form endless sheets of sites under 4 Å apart.", "r²SCAN+rVV10": 34.1, "PBEsol": 37.1, "LDA": 45.8, "HSE06": 26.0}, {"member": "Ca", "note": "As the cell repeats, its remaining Ti atoms form endless sheets of sites under 4 Å apart.", "r²SCAN+rVV10": 72.4, "PBEsol": 64.4, "LDA": 73.1, "HSE06": 68.2}, {"member": "Sr", "note": "As the cell repeats, its remaining Ti atoms form endless sheets of sites under 4 Å apart.", "r²SCAN+rVV10": 73.6, "PBEsol": 68.4, "LDA": 78.1, "HSE06": 70.8}], "agreement": {"margin": 1.5, "all methods": {"on_each_member's_sign": {"agree": 3, "disagree": 0}, "on_each_pair's_order": {"agree": 2, "disagree": 0, "too_close_to_tell": 1}}, "PBEsol against r²SCAN+rVV10": {"on_each_member's_sign": {"agree": 3, "disagree": 0}, "on_each_pair's_order": {"agree": 2, "disagree": 0, "too_close_to_tell": 1}, "mean_difference": -3.4, "mean_absolute_difference_as_percent_of_the_mean_size": 9.0, "mean_absolute_difference_in_changes_between_members_as_percent_of_their_mean_size": 27.8}, "LDA against r²SCAN+rVV10": {"on_each_member's_sign": {"agree": 3, "disagree": 0}, "on_each_pair's_order": {"agree": 2, "disagree": 0, "too_close_to_tell": 1}, "mean_difference": 5.63, "mean_absolute_difference_as_percent_of_the_mean_size": 9.4, "mean_absolute_difference_in_changes_between_members_as_percent_of_their_mean_size": 27.8}, "HSE06 against r²SCAN+rVV10": {"on_each_member's_sign": {"agree": 3, "disagree": 0}, "on_each_pair's_order": {"agree": 2, "disagree": 0, "too_close_to_tell": 1}, "mean_difference": -5.03, "mean_absolute_difference_as_percent_of_the_mean_size": 8.4, "mean_absolute_difference_in_changes_between_members_as_percent_of_their_mean_size": 13.4}}}]}